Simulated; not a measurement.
{"formula": "Ba3Pt8Cu", "space_group": "R3m", "property": "orbital make-up of the electronic states", "method": {"name": "r²SCAN, with Löwdin's projections of the states", "program": "our DFT code", "known_error": "In our tests on 61 crystals, our DFT code and VASP agreed within 0.05 eV on a centre and 1 point on a share nine times in ten, but another choice of orbitals often changes a share by 10 to 60% of itself, and typically moves a centre by 0.1 eV, or by 0.3 for an early metal's d and 0.7 for a metal's p."}, "notes": ["Our DFT code projects the states on free atoms' orbitals, made orthogonal by Löwdin's method, and our own script averages over energy, so counts and shares are approximate.", "A shell's centre is the mean energy of the middle 80% of its filled states, over all its element's atoms, and its marks are the means around their 10% and 90% points. Its count includes its share of the bonds, so a formally empty shell has one too.", "Energies are from the Fermi level, and states are counted down to −12 eV, or −17 for Ba 5p. A shell may have gaps between its marks, so its centre is a mean and needn't be a level. Weight in a distant band can pull a mark far out, and the centre too.", "Densities of states are of both spins, and are converged to about 5%, except beside narrow peaks and in dips. Those at the Fermi level are averaged over about 0.1 eV, so beside a steep edge they take in its tail.", "The rest of the states lies in shells that aren't named, such as most elements' outer s, or in no orbital, as between the atoms. Most metals' empty p shells aren't projected on, so their neighbours' counts and shares take in part of that weight.", "The empty d shell of Ba is projected on for the shares, and not for the counts.", "The d shell of Ba is wide enough to take in part of the neighbours' states, so its weight at the Fermi level can be too high.", "These states are calculated without spin–orbit coupling, which would split Ba 5p and Pt 5d."], "caution": "The crystal's structure or ground state is in some doubt; see the notes after the results.", "structure": {"cell": {"a": 5.572, "c": 27.127}, "sites": [["Ba", "3a", 0, 0, 0], ["Ba", "3a", 0, 0, 0.1283], ["Ba", "3a", 0, 0, 0.5126], ["Pt", "3a", 0, 0, 0.3151], ["Pt", "3a", 0, 0, 0.8161], ["Pt", "9b", 0.1668, 0.8332, 0.3972], ["Pt", "9b", 0.1663, 0.8337, 0.9016], ["Cu", "3a", 0, 0, 0.6524]], "relaxed_in": "r²SCAN", "starting_structure": "a guess, made by putting other elements into a known structure and scaling its cell"}, "values": {"filled_shells": {"Ba 5p": {"electrons_per_atom": 6.0, "centre_eV": -13.02, "lower_mark_eV": -13.9, "upper_mark_eV": -11.0}, "Pt 5d": {"electrons_per_atom": 9.1, "centre_eV": -2.89, "lower_mark_eV": -4.9, "upper_mark_eV": -1.2}, "Cu 3d": {"electrons_per_atom": 9.9, "centre_eV": -1.95, "lower_mark_eV": -3.2, "upper_mark_eV": -1.2}}, "states_at_the_fermi_level_per_eV_per_atom": 0.63, "mean_states_per_eV_per_atom_in_ranges_from_the_fermi_level": {"−1.5 to 0 eV": 0.9, "−0.3 to 0 eV": 0.46, "0 to 0.3 eV": 0.58, "0 to 1.5 eV": 0.34}, "shares_at_the_fermi_level_percent": {"Pt 5d": 61, "Ba 5d": 13, "Cu 3d": 2, "the rest": 24}, "states_at_the_fermi_level_per_eV_per_atom_of_its_element": {"Ba 5d": 0.32, "Pt 5d": 0.58, "Cu 3d": 0.11}}, "ground_state": {"method": "r²SCAN", "program": "our DFT code", "energy_above_hull_meV_per_atom": 105, "magnetic_order": "none"}, "notes_on_the_results": {"notes": ["Within 1.5 eV of the Fermi level the density of states, per eV and atom and averaged over about 0.1 eV, is highest (2.82) at the lower end of that range. Within 1.5 eV of the Fermi level it is lowest (0.16) at +1.15 eV.", "The remaining notes are on the crystal's structure and ground state.", "The crystal's relaxation moved far from the starting structure."]}, "run_times": {"this_property": ["Our DFT code, r²SCAN single point with density of states, 2 runs (12 atoms, 8×8×8 k-mesh, 14×14×14 k-mesh for the density of states): 73 s to 2.7 min each on 16 vCPUs.", "Of these, the runs added for the analysis of the shells (methods run: r²SCAN) used 19 vCPU-minutes.", "Of these, the runs added for the analysis of the Fermi level (methods run: r²SCAN) used 43 vCPU-minutes.", "A calculation may also rest on runs that weren't added for it."]}}